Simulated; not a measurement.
{"series": "Adsorption of Si(OEt)4 on bare oxides", "what_changes": "the oxide", "about": "These values are gathered from the members' own records, and the series may have further members that aren't given here. A pair of members is compared in the methods that have both. The methods disagree on it if two put it in opposite orders, each by more than any stated margin, and it's otherwise too close to tell if one is within that margin. Signs are counted likewise. A percentage is null where the mean size is within the margin. Agreement between methods doesn't show that they're right.", "quantities": [{"quantity": "adsorption energy, in eV", "methods_and_checks": ["Plane-wave PAW DFT, with one adsorbate in a periodic slab's cell. A learned potential proposed the poses, r²SCAN+rVV10 relaxed the best, and the other functionals took its lowest structure, which they relaxed again on metals and left as it was elsewhere, so another form may be lower in them. Each value is for the lowest structure found in which the adsorbate stays whole, counted from the clean slab and the free adsorbate, and is negative for binding. A member that reacted in every start, or in effect in its lowest structure, is missing. Reactions weren't searched for and no barrier was calculated, so a member with no remark on a lower product may be only metastable too. Members can also differ in their cell, as each one's coverage shows, and unlike surfaces in their slab's thickness and in how fully they're ended."], "members": [{"member": "bare MgO(100)", "note": "0.7 per nm²; Si bonded to the surface's O at 1.67 Å; its class is unchecked against measurements", "r²SCAN+rVV10": -2.18, "rev-vdW-DF2": -1.72, "RPBE-D3": -2.06, "HSE06-D3": -2.61, "ωB97M-V": -2.25}, {"member": "bare α-Al₂O₃(0001)", "note": "0.7 per nm²; O bonded to the surface's Al at 1.78 Å, with 1 Al–O bond of the slab opened; its class is unchecked against measurements", "r²SCAN+rVV10": -3.41, "rev-vdW-DF2": -2.98, "RPBE-D3": -2.88, "HSE06-D3": -3.57, "ωB97M-V": -3.51}, {"member": "bare α-quartz SiO₂(0001), closed by siloxane bridges", "note": "0.7 per nm²; no bond to the surface; its class is unchecked against measurements", "r²SCAN+rVV10": -0.75, "rev-vdW-DF2": -0.66, "RPBE-D3": -0.74, "HSE06-D3": -0.86, "ωB97M-V": -0.85}, {"member": "bare anatase TiO₂(101)", "note": "0.5 per nm²; O bonded to the surface's Ti at 2.31 Å; the search also met a lower product of a reaction, at -2.26 eV in r²SCAN+rVV10; its class is unchecked against measurements", "r²SCAN+rVV10": -1.75, "rev-vdW-DF2": -1.44, "RPBE-D3": -1.53, "HSE06-D3": -1.89, "ωB97M-V": -1.87}, {"member": "bare Cu₂O(111)", "note": "0.8 per nm²; O bonded to the surface's Cu at 1.89 Å; counted from another form of the clean slab, 0.12 eV below its first in r²SCAN+rVV10; its class is unchecked against measurements", "r²SCAN+rVV10": -2.27, "rev-vdW-DF2": -1.74, "RPBE-D3": -2.23, "HSE06-D3": -2.61, "ωB97M-V": -2.68}, {"member": "bare wurtzite ZnO(10-10)", "note": "0.5 per nm²; Si bonded to the surface's O at 1.70 Å; its class is unchecked against measurements", "r²SCAN+rVV10": -2.91, "rev-vdW-DF2": -2.35, "RPBE-D3": -2.62, "HSE06-D3": -2.9, "ωB97M-V": -2.99}, {"member": "bare β-Ga₂O₃(010)", "note": "0.7 per nm²; Si bonded to the surface's O at 1.76 Å, with 1 Ga–O bond of the slab opened; counted from a metastable form of the clean slab; its class is unchecked against measurements", "r²SCAN+rVV10": -3.67, "rev-vdW-DF2": -3.06, "RPBE-D3": -2.69, "HSE06-D3": -3.65, "ωB97M-V": -3.8}, {"member": "bare bixbyite Y₂O₃(111)", "note": "0.5 per nm²; O bonded to the surface's Y at 2.40 Å; its class is unchecked against measurements", "r²SCAN+rVV10": -3.0, "rev-vdW-DF2": -2.57, "RPBE-D3": -2.39, "HSE06-D3": -3.25, "ωB97M-V": -3.16}, {"member": "bare monoclinic ZrO₂(-111)", "note": "0.8 per nm²; O bonded to the surface's Zr at 2.26 Å; its class is unchecked against measurements", "r²SCAN+rVV10": -3.19, "rev-vdW-DF2": -2.74, "RPBE-D3": -2.48, "HSE06-D3": -3.46, "ωB97M-V": -3.42}, {"member": "bare bixbyite In₂O₃(111)", "note": "0.6 per nm²; Si bonded to the surface's O at 1.77 Å; its class is unchecked against measurements", "r²SCAN+rVV10": -2.36, "rev-vdW-DF2": -1.75, "RPBE-D3": -1.42, "HSE06-D3": -2.39, "ωB97M-V": -2.42}, {"member": "bare rutile SnO₂(110)", "note": "0.8 per nm²; O bonded to the surface's Sn at 2.27 Å; the search also met a lower product of a reaction, at -3.68 eV in r²SCAN+rVV10; its class is unchecked against measurements", "r²SCAN+rVV10": -2.75, "rev-vdW-DF2": -2.23, "RPBE-D3": -2.0, "HSE06-D3": -2.78, "ωB97M-V": -2.99}, {"member": "bare hexagonal La₂O₃(0001)", "note": "0.8 per nm²; O bonded to the surface's La at 2.54 Å; its class is unchecked against measurements", "r²SCAN+rVV10": -2.45, "rev-vdW-DF2": -2.1, "RPBE-D3": -1.85, "HSE06-D3": -2.86, "ωB97M-V": -2.59}, {"member": "bare monoclinic HfO₂(-111)", "note": "0.8 per nm²; O bonded to the surface's Hf at 2.23 Å; its class is unchecked against measurements", "r²SCAN+rVV10": -3.37, "rev-vdW-DF2": -2.81, "RPBE-D3": -2.52, "HSE06-D3": -3.5, "ωB97M-V": -3.51}], "agreement": {"margin": 0.05, "all methods": {"on_each_member's_sign": {"agree": 13, "disagree": 0}, "on_each_pair's_order": {"agree": 61, "disagree": 12, "too_close_to_tell": 5}}, "rev-vdW-DF2 against r²SCAN+rVV10": {"on_each_member's_sign": {"agree": 13, "disagree": 0}, "on_each_pair's_order": {"agree": 74, "disagree": 0, "too_close_to_tell": 4}, "mean_difference": 0.455, "mean_absolute_difference_as_percent_of_the_mean_size": 17.4, "mean_absolute_difference_in_changes_between_members_as_percent_of_their_mean_size": 17.4}, "RPBE-D3 against r²SCAN+rVV10": {"on_each_member's_sign": {"agree": 13, "disagree": 0}, "on_each_pair's_order": {"agree": 65, "disagree": 11, "too_close_to_tell": 2}, "mean_difference": 0.512, "mean_absolute_difference_as_percent_of_the_mean_size": 19.5, "mean_absolute_difference_in_changes_between_members_as_percent_of_their_mean_size": 44.9}, "HSE06-D3 against r²SCAN+rVV10": {"on_each_member's_sign": {"agree": 13, "disagree": 0}, "on_each_pair's_order": {"agree": 71, "disagree": 3, "too_close_to_tell": 4}, "mean_difference": -0.175, "mean_absolute_difference_as_percent_of_the_mean_size": 6.8, "mean_absolute_difference_in_changes_between_members_as_percent_of_their_mean_size": 20.2}, "ωB97M-V against r²SCAN+rVV10": {"on_each_member's_sign": {"agree": 13, "disagree": 0}, "on_each_pair's_order": {"agree": 74, "disagree": 2, "too_close_to_tell": 2}, "mean_difference": -0.152, "mean_absolute_difference_as_percent_of_the_mean_size": 5.8, "mean_absolute_difference_in_changes_between_members_as_percent_of_their_mean_size": 10.9}}}]}